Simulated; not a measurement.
{"reaction": "NH3 + Si(O)(OSiH3)2 → Si(OH)(NH2)(OSiH3)2", "site": "Si(O)(OSiH3)2 stands for a silanone, which is an Si=O. The surface is silica.", "what": "Addition across Si=O. It breaks H–N, and makes H–O and Si–N.", "about": "In area-selective deposition, unwanted growth often starts at a few sites or flaws of the surface that should stay bare. This is one first reaction at such a site, of a precursor, a fragment of one, an inhibitor, a co-reactant or a by-product. The second reactant is a small molecule that stands for one site of a surface, and its other groups only cap the bonds that would go on into the solid. It's free in the gas, so it lacks the solid's stiffness, crowding and neighbouring sites, and a cap that bends round and binds can set a value or a trend. Each molecule is taken as a monomer, though some dimerise, as many of Al's do. The entropies and rates are those of two free molecules, so they don't give a chance of sticking to a surface. The reaction was listed by rule, so the same pair may react faster in another way, and its molecules may never have been made. A complex may be held by a cap, and needn't be the lowest. Formulas show which atoms were joined at the start, and no multiple bonds.", "method": {"program": "PySCF 2.15.1, in Gaussian basis sets with density fitting. Elements beyond Kr have scalar-relativistic core potentials, and lighter ones no relativity.", "search": "The learned potential OrbMol-v2 searched each molecule's shapes, conformers and spins. It sought the path from random guesses with the bonds half made, and by drawing the free molecules together, and followed each saddle down on both sides. Isomers of one complex are taken to interconvert freely.", "structures": "The lowest few forms of each molecule and the lowest path's saddles were relaxed in ωB97X-D3(BJ), in def2-TZVP with def2-SVP on C and H. So were that path's intermediates, and the reactants' complex and the deepest one where the potential binds them by over 34 kJ/mol, in one whole spin. That functional also gave the harmonic vibrations (by finite differences), the dipoles, the Mayer bond orders and the Hirshfeld charges, whose free atoms are spherical, spin-restricted Hartree–Fock ones.", "energies": "Single points on those structures in def2-TZVPD, with no counterpoise correction. ωB97M-V is the main method, and each molecule has the spin that is lowest in it. Open shells are unrestricted, and so is a singlet saddle, pair's complex or molecule with a partly filled d shell, where ωB97X-D3(BJ) finds that lower. Those states were tested for stability only in that functional, from which the others start. The d⁰ molecules of Cr, Ru and Os were tested too, unless a doubt says otherwise, but are taken as open shells only where all four functionals prefer that by 8 kJ/mol or more, since exact exchange favours it. Other singlet molecules are restricted and untested. r²SCAN has no exact exchange, and usually puts barriers too low. Spin–orbit coupling is left out, but for the levels of free O, OH and halogen atoms, which are from separate first-order PBE0 runs in our DFT code.", "CCSD(T)": "On restricted Hartree–Fock orbitals with a frozen core, in def2-TZVPP, plus MP2's change on going to def2-QZVPP. It isn't extrapolated to a complete basis. Transition metals' outer s and p shells, and the d shells of Ga to Br and In to I, are correlated in these valence bases with no counterpoise correction, which overbinds their saddles and complexes (by up to 26 kJ/mol, or 39%, in a few tests in MP2).", "thermal_terms": "Ideal gases at 1 bar, of rigid rotors with unscaled harmonic vibrations, each in one conformer. The entropy of modes under about 100 cm⁻¹ is damped by Grimme's formula. All the methods share these terms.", "rates": "Transition-state theory from the free reactants over each saddle, with Eckart's tunnelling. That is in series with their meeting, as hard spheres 5 Å across, and with the products' parting, by detailed balance with such a meeting (or for a single product, with its falling apart at kT/h). They're forward rates, in the limit of high pressure, with any complex in a steady state. An error of 10 kJ/mol changes one eightfold at 300 °C. The shared entropies' error can be tenfold too, and isn't in the spread."}, "known_errors": ["Against measurements on small molecules, ωB97M-V missed three of our five marks. Its reaction enthalpies are off by 7 kJ/mol on average (8%) in 27 cases with no transition metal, which passed, and by 20 (24%) in 14 with one, which missed. Its 16 rates of abstraction are off threefold on average, which passed. Its 12 other rates are off twentyfold, and their changes between like cases by 106%, which missed. The worst are its only two of transition metals: Ti(NMe2)4 with NH3 is ten million times too slow, for no known reason, and Fe(CO)4 with H2, which changes spin, 20,000 times too fast. Its 20 activation energies are off by 7 kJ/mol (42%), which missed. In that order CCSD(T), which lacks that Ti case, is off by 6%, 16%, elevenfold, eightfold and 21%. Four more cases have no calculated rate. Nearly all the rates are of silanes and germanes, and none is of Mo, W, Ru, Rh or Ir, nor of an exchange between centres, a silylation, an addition to an oxo or a transfer of O.", "In 47 random cases with a rate, most of them small, a separate search from other random starts gave one over ten times higher in 1 (2%), by 300,000 times, and over ten times lower in 2.", "DFT refines only the potential's lowest saddle for a stage, unless that fails. ", "No site's model was checked against a measurement on a surface. So a small difference between two sites may be chance."], "molecules": {"NH3": {"spin": "singlet", "reacting_bonds": ["H–N 1.01 Å, order 1.00"], "dipole_D": 1.7, "symmetry_number": 3}, "Si(O)(OSiH3)2": {"spin": "singlet", "dipole_D": 2.97, "symmetry_number": 2}, "Si(OH)(NH2)(OSiH3)2": {"spin": "singlet", "reacting_bonds": ["H–O 0.96 Å, order 0.93", "Si–N 1.70 Å, order 1.29"], "charges_e": ["Si +0.57"], "dipole_D": 1.71, "symmetry_number": 1}}, "the_parted_bond_in_the_product": "H–N 2.94 Å, order 0.00", "reaction_enthalpy_at_298_K_kJ_mol": {"ωB97M-V": -256.4, "PW6B95-D3(BJ)": -250.8, "PBE0-D3(BJ)": -258.4, "r²SCAN-D4": -252.6, "CCSD(T)": -254.5, "range": "7.6 kJ/mol, 3% of their mean size", "signs": "agree"}, "of_which_zero_point_kJ_mol": 7.9, "reaction_entropy_at_298_K_J_mol_K": -140.5, "ωB97M-V_reaction_free_energy_at_1_bar_kJ_mol": {"100 °C": -204.0, "200 °C": -190.3, "300 °C": -177.0, "400 °C": -164.0}, "paths": [{"whole_spin": "singlet", "tries": 88, "path": "The lowest found. A lower one may exist.", "stages": [{"no_barrier": "On the potential the free reactants can fall together into the product with no barrier. ωB97X-D3(BJ) single points at 21 places on that approach, from +0 to -265 kJ/mol over those molecules in their lowest spins, show none over 4 kJ/mol, though one between two of them wouldn't show, and that functional and basis tend to bind more than ωB97M-V does."}], "lowest_complexes_found": [{"what": "the reactants' complex", "enthalpy_over_the_free_reactants_at_298_K_kJ_mol": {"ωB97M-V": -135.1, "PW6B95-D3(BJ)": -131.6, "PBE0-D3(BJ)": -139.5, "r²SCAN-D4": -138.1, "range": "7.9 kJ/mol, 6% of their mean size", "signs": "agree"}, "entropy_at_298_K_J_mol_K": -146.1, "parting": ["H–N 1.02 Å, order 0.96"], "forming": ["H–O 2.97 Å, order 0.00", "Si–N 1.93 Å, order 0.67"], "charge_on_the_first_reactants_atoms_e": 0.43}]}], "rates": {"no_saddle": "The methods enter only by the reaction's free energy, so their agreement says nothing of the rate's error.", "°C": [100, 200, 300, 400], "log10_rate_constant_cm3_per_molecule_and_s": {"hard spheres": [-9.2, -9.2, -9.2, -9.1]}, "ωB97M-V_log10_chance_per_collision": [0.0, 0.0, 0.0, 0.0], "ωB97M-V_limited_at_300_°C_by": "the reactants' meeting, so this is only a ceiling, and the need to line up can make the real rate far lower"}, "run_times": ["search over shapes, conformers and spins, with the learned potential OrbMol-v2, 3 runs (4 to 16 atoms): 12 to 58 s each on 4 vCPUs (AMD EPYC, Intel Xeon).", "ωB97X-D3(BJ) relaxations and vibrations, and single points in four functionals, in PySCF (4 atoms): 16 s on 4 vCPUs (AMD EPYC).", "ωB97X-D3(BJ) relaxations and vibrations, and single points in four functionals, in PySCF, 2 runs (12 to 16 atoms): 532 to 1,151 s each on 8 vCPUs (AMD EPYC).", "search for a reaction's path, with the learned potential OrbMol-v2 (16 atoms): 308 s on 16 vCPUs (AMD EPYC).", "ωB97X-D3(BJ) single points along a path, in PySCF (16 atoms): 273 s on 8 vCPUs (Intel Xeon).", "ωB97X-D3(BJ) relaxation of a complex, its vibrations, and single points in four functionals, in PySCF (16 atoms): 1,054 s on 8 vCPUs (AMD EPYC).", "CCSD(T) in a triple-zeta basis, and MP2 in that and a quadruple-zeta one, in PySCF (4 atoms): 8 s on 4 vCPUs (AMD EPYC).", "CCSD(T) in a triple-zeta basis, and MP2 in that and a quadruple-zeta one, in PySCF, 2 runs (12 to 16 atoms): 956 to 1,917 s each on 16 vCPUs (AMD EPYC, Intel Xeon)."]}